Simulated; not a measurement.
{"formula": "BaMnPoO6", "space_group": "P312", "property": "band gap", "method": {"name": "HSE06, without phonons or spin–orbit coupling, but for the values that name the coupling", "program": "dft", "known_error": "In our tests on 44 magnetic insulators of 3d metals, HSE06 missed the measured gap, mostly an edge of absorption, by 0.7 eV on average, and was usually too wide."}, "notes": ["Whether the gap is direct is judged in the zone of the magnetic cell, which is twice as large as the crystal's primitive cell and folds its bands.", "Excitations within a partly filled d shell can absorb light far below this gap.", "That is with the moments along c, and is only an estimate, since a magnet's band edges may be other states in the two methods.", "The remaining notes are on the crystal's structure and ground state.", "Nearly all the compounds of Po from which the hull is built are copies of like elements' compounds, so a missing competing phase is likelier than usual.", "r²SCAN can choose the wrong magnetic order, or give one to a crystal that really has none."], "caution": "The crystal's structure or ground state is in some doubt; see the notes after the results.", "values": {"band_gap_eV": 3.04, "gap_type": "indirect", "least_direct_gap_eV": 3.1, "band_gap_with_spin_orbit_eV": 3.05}, "structure": {"cell": {"a": 5.254, "c": 5.813}, "sites": [["Ba", "1a", 0, 0, 0], ["Mn", "1d", "1/3", "2/3", 0.5], ["Po", "1f", "2/3", "1/3", 0.5], ["O", "6l", 0.0211, 0.3944, 0.6916]], "relaxed_in": "r²SCAN", "starting_structure": "a guess, made by putting other elements into another crystal's structure, with its cell estimated from like compounds, by learned potentials and a fit to DFT's volumes"}, "ground_state": {"method": "r²SCAN", "program": "dft", "energy_above_hull_meV_per_atom": 47, "band_gap_eV": 1.7, "band_gap_with_spin_orbit_eV": 1.72, "magnetic_order": "antiferromagnetic"}, "notes_on_the_results": {"notes": ["The gap with spin–orbit coupling is HSE06's, plus the 0.01 eV that the coupling adds to the gap in r²SCAN on this structure.", "The remaining notes are on the crystal's structure and ground state.", "A non-collinear magnetic order, of which none was calculated, is likely to be lower."]}, "run_times": {"this_property": ["HSE06 single point with band energies (18 atoms, 32 k-points, bands at 1 k-point, spin-polarised): 82 s on 16 vCPUs (Intel Xeon)."]}}